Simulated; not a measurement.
{"series": "Wet etching by water, helped by NH₃, with 3 further water molecules: MH with three M′H₃ groups, one of which leaves", "what_changes": "the elements M and M′", "about": "These values are gathered from the members' own records, and the series may have further members that aren't given here. A pair of members is compared in the methods that have both. The methods disagree on it if two put it in opposite orders, each by more than any stated margin, and it's otherwise too close to tell if one is within that margin. Signs are counted likewise. A percentage is null where the mean size is within the margin. Agreement between methods doesn't show that they're right.", "quantities": [{"quantity": "the free-energy barrier at 25 °C, in kJ/mol, as the largest rise from the separate reactants, their complex or an intermediate", "methods_and_checks": ["Each cluster is a free molecule, whose name gives the bond that breaks after a dash, or as atoms 1 and 2 of its SMILES, and one step's rate isn't a film's etch rate. The functionals' values are def2-TZVPD single points by PySCF 2.15.1, in SMD water unless another continuum is named, on B3LYP-D4's structures, which a learned potential proposed, and with B3LYP-D4's vibrations. Any CCSD(T) is Psi4 1.11's DLPNO, with MP2's correction to the basis limit and ωB97M-V's solvation. The separate reactants are the cluster alone, and the etchant with its waters, each at 1 mol/L but for water, which is pure. Every method's barrier is along the path whose top is the lowest found by ωB97M-V, though it may start from a minimum beside that path, and every method's highest free energy is on that same path, which needn't be the lowest by the other methods. These calculations missed their check against measurements. ωB97M-V's barriers are 13 kJ/mol (17%) off on average for molecules in water, and order 49 of 53 clearly different pairs rightly, but its differences are about as far off as the measured ones are large. Against films' etch rates it's 27 kJ/mol (30%) off for Si, Ge and their compounds, and 44 (54%) too low for metals' oxides. It orders only 24 of 35 clear pairs of films rightly, and wrongly makes nitride faster than silica in dilute HF, and Ge slower than Si in H₂O₂.", "Water's own path also runs in such a bath, so a barrier above water's doesn't mean that this etchant slows the step."], "members": [{"member": "SiH(SiH₃)₂–SiH₃", "note": "Associative.", "ωB97M-V": 101.9, "PBE0-D3(BJ)": 100.0, "r²SCAN-D4": 99.3, "LC-ωPBE-D3(BJ)": 113.3, "ωB97M-V in C-PCM": 105.8}, {"member": "SiH(GeH₃)₂–GeH₃", "note": "Direct. Its record lists a doubt.", "ωB97M-V": 79.9, "PBE0-D3(BJ)": 76.1, "r²SCAN-D4": 74.7, "LC-ωPBE-D3(BJ)": 83.2, "ωB97M-V in C-PCM": 86.1}, {"member": "GeH(SiH₃)₂–SiH₃", "note": "Direct.", "ωB97M-V": 178.2, "PBE0-D3(BJ)": 166.0, "r²SCAN-D4": 165.2, "LC-ωPBE-D3(BJ)": 188.0, "ωB97M-V in C-PCM": 182.9}, {"member": "GeH(GeH₃)₂–GeH₃", "note": "Direct.", "ωB97M-V": 148.2, "PBE0-D3(BJ)": 135.4, "r²SCAN-D4": 128.4, "LC-ωPBE-D3(BJ)": 147.9, "ωB97M-V in C-PCM": 150.0}], "agreement": {"margin": 4.0, "all methods": {"on_each_member's_sign": {"agree": 4, "disagree": 0}, "on_each_pair's_order": {"agree": 6, "disagree": 0}}, "PBE0-D3(BJ) against ωB97M-V": {"on_each_member's_sign": {"agree": 4, "disagree": 0}, "on_each_pair's_order": {"agree": 6, "disagree": 0}, "mean_difference": -7.67, "mean_absolute_difference_as_percent_of_the_mean_size": 6.0, "mean_absolute_difference_in_changes_between_members_as_percent_of_their_mean_size": 12.0}, "r²SCAN-D4 against ωB97M-V": {"on_each_member's_sign": {"agree": 4, "disagree": 0}, "on_each_pair's_order": {"agree": 6, "disagree": 0}, "mean_difference": -10.1, "mean_absolute_difference_as_percent_of_the_mean_size": 8.0, "mean_absolute_difference_in_changes_between_members_as_percent_of_their_mean_size": 17.4}, "LC-ωPBE-D3(BJ) against ωB97M-V": {"on_each_member's_sign": {"agree": 4, "disagree": 0}, "on_each_pair's_order": {"agree": 6, "disagree": 0}, "mean_difference": 6.05, "mean_absolute_difference_as_percent_of_the_mean_size": 4.9, "mean_absolute_difference_in_changes_between_members_as_percent_of_their_mean_size": 12.2}, "ωB97M-V in C-PCM against ωB97M-V": {"on_each_member's_sign": {"agree": 4, "disagree": 0}, "on_each_pair's_order": {"agree": 6, "disagree": 0}, "mean_difference": 4.15, "mean_absolute_difference_as_percent_of_the_mean_size": 3.3, "mean_absolute_difference_in_changes_between_members_as_percent_of_their_mean_size": 4.1}}}, {"quantity": "the path's highest free energy above the separate reactants at 25 °C, in kJ/mol", "methods_and_checks": ["Each cluster is a free molecule, whose name gives the bond that breaks after a dash, or as atoms 1 and 2 of its SMILES, and one step's rate isn't a film's etch rate. The functionals' values are def2-TZVPD single points by PySCF 2.15.1, in SMD water unless another continuum is named, on B3LYP-D4's structures, which a learned potential proposed, and with B3LYP-D4's vibrations. Any CCSD(T) is Psi4 1.11's DLPNO, with MP2's correction to the basis limit and ωB97M-V's solvation. The separate reactants are the cluster alone, and the etchant with its waters, each at 1 mol/L but for water, which is pure. Every method's barrier is along the path whose top is the lowest found by ωB97M-V, though it may start from a minimum beside that path, and every method's highest free energy is on that same path, which needn't be the lowest by the other methods. These calculations missed their check against measurements. ωB97M-V's barriers are 13 kJ/mol (17%) off on average for molecules in water, and order 49 of 53 clearly different pairs rightly, but its differences are about as far off as the measured ones are large. Against films' etch rates it's 27 kJ/mol (30%) off for Si, Ge and their compounds, and 44 (54%) too low for metals' oxides. It orders only 24 of 35 clear pairs of films rightly, and wrongly makes nitride faster than silica in dilute HF, and Ge slower than Si in H₂O₂.", "Water's own path also runs in such a bath, so a barrier above water's doesn't mean that this etchant slows the step."], "members": [{"member": "SiH(SiH₃)₂–SiH₃", "ωB97M-V": 101.9, "PBE0-D3(BJ)": 100.0, "r²SCAN-D4": 99.3, "LC-ωPBE-D3(BJ)": 113.3, "ωB97M-V in C-PCM": 105.8}, {"member": "SiH(GeH₃)₂–GeH₃", "ωB97M-V": 79.9, "PBE0-D3(BJ)": 76.1, "r²SCAN-D4": 74.7, "LC-ωPBE-D3(BJ)": 83.2, "ωB97M-V in C-PCM": 86.1}, {"member": "GeH(SiH₃)₂–SiH₃", "ωB97M-V": 178.2, "PBE0-D3(BJ)": 166.0, "r²SCAN-D4": 165.2, "LC-ωPBE-D3(BJ)": 188.0, "ωB97M-V in C-PCM": 182.9}, {"member": "GeH(GeH₃)₂–GeH₃", "ωB97M-V": 148.2, "PBE0-D3(BJ)": 135.4, "r²SCAN-D4": 128.4, "LC-ωPBE-D3(BJ)": 147.9, "ωB97M-V in C-PCM": 150.0}], "agreement": {"margin": 4.0, "all methods": {"on_each_member's_sign": {"agree": 4, "disagree": 0}, "on_each_pair's_order": {"agree": 6, "disagree": 0}}, "PBE0-D3(BJ) against ωB97M-V": {"on_each_member's_sign": {"agree": 4, "disagree": 0}, "on_each_pair's_order": {"agree": 6, "disagree": 0}, "mean_difference": -7.67, "mean_absolute_difference_as_percent_of_the_mean_size": 6.0, "mean_absolute_difference_in_changes_between_members_as_percent_of_their_mean_size": 12.0}, "r²SCAN-D4 against ωB97M-V": {"on_each_member's_sign": {"agree": 4, "disagree": 0}, "on_each_pair's_order": {"agree": 6, "disagree": 0}, "mean_difference": -10.1, "mean_absolute_difference_as_percent_of_the_mean_size": 8.0, "mean_absolute_difference_in_changes_between_members_as_percent_of_their_mean_size": 17.4}, "LC-ωPBE-D3(BJ) against ωB97M-V": {"on_each_member's_sign": {"agree": 4, "disagree": 0}, "on_each_pair's_order": {"agree": 6, "disagree": 0}, "mean_difference": 6.05, "mean_absolute_difference_as_percent_of_the_mean_size": 4.9, "mean_absolute_difference_in_changes_between_members_as_percent_of_their_mean_size": 12.2}, "ωB97M-V in C-PCM against ωB97M-V": {"on_each_member's_sign": {"agree": 4, "disagree": 0}, "on_each_pair's_order": {"agree": 6, "disagree": 0}, "mean_difference": 4.15, "mean_absolute_difference_as_percent_of_the_mean_size": 3.3, "mean_absolute_difference_in_changes_between_members_as_percent_of_their_mean_size": 4.1}}}]}